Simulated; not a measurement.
{"material": "P6/mmm SrPd₅(10-10) on F-43m SiC(110)", "family": "metals on semiconductors and insulators", "design": {"substrate": "SiC", "film": "SrPd5", "fit": 1}, "method": "One abrupt interface between two stoichiometric slabs in vacuum, at 0 K, with the film strained to the substrate. Indices are on the axes of each space group's standard setting. Each crystal was relaxed beforehand in r²SCAN+rVV10 in VASP. The learned potential PET-MAD ranked its faces and endings, and with D3 chose the arrangement, and but for magnetic metals and some other magnets set the film's thinning and inner displacements and each slab's far face, which DFT holds as they are. r²SCAN+rVV10 in our DFT code (PAW, 480 eV, dipole correction) relaxed up to 6 Å on each side of the interface, and the same atoms of each slab alone, for up to three pairs of endings. The values are those of the pair with the highest work of separation less the cost of its two cuts, which is the potential's less what the bare slabs gain in DFT. Band edges are those of the unstrained bulk crystals in HSE06, plus any spin–orbit shift from r²SCAN in VASP, lined up by the atoms' potentials in each slab's middle, and followed to the interface along any field there.", "check_against_measurements": {"summary": "The barriers were compared with published measurements on 249 pairs, whatever face was measured and with a pair's two barriers related by its measured gap, and were 0.45 eV off for electrons and 0.53 for holes (root mean square), with the largest misses on wide gaps. Their differences between two substrates under one metal beat predicting none, though for electrons only narrowly without the gaps of over 5 eV, but those between two metals on one substrate didn't: they were 0.44 eV off against 0.38, though 70% of those measured at 0.2 eV or more had the right sign. The works were compared with those of 62 pairs, mostly from liquid drops on ceramics or glass and then raised by 28% (the median by which the solid metals' calculated surface energies exceed their liquids' measured surface tensions), and were 0.76 J/m² too high on average, most of all on nitrides, SiC and diamond, and their differences were worse than predicting none (1.04 against 0.54 J/m²). The dipole is unchecked. Where two metals' barriers were calculated to differ by 0.65 eV or more, the measured difference was typically a third of that, so a ranking of metals is the calculation's, and may not hold in real contacts. The 25 electron barriers that were calculated at 0.6 eV or less, with 1.5 eV or more for holes, were 0.5 eV too low on average. About a fifth of the library was added after this comparison: most of its magnets, ordered alloys and semimetals, every crystal of over 24 atoms, and those with Pr, Nd or a noble gas. Eleven electron barriers with those metals, seven of them Cr's, were then 0.77 eV off, or 0.43 without Cr on BN, which was 2.2 eV too low. Three more were stopped unfinished.", "properties": {"electron barrier": {"bar": "missed, with an error in a change of substrate of 0.63 eV, against a bar of 0.40 and 1.31 for predicting no change", "least_change_taken_as_resolved": "0.65 eV"}, "hole barrier": {"bar": "missed, with an error in a change of substrate of 0.80 eV, against a bar of 0.40 and 1.71 for predicting no change", "least_change_taken_as_resolved": "0.8 eV"}}, "failed": {"a barrier's change between two metals on one substrate": "an error of 0.44 eV, against a bar of 0.40 and 0.38 for predicting no change", "work of separation": "an error in a change of 1.04 J/m², against a bar of 0.45 and 0.54 for predicting no change"}}, "known_limit": "Against measurements of liquid metals on crystals with a gap, this method's works of separation did worse than predicting no change. They are those of ideal, clean faces, and can be many times the measured ones, above all on diamond, SiC and nitrides. Our DFT code often warns that a k-mesh, which is shifted off Γ, lacks the crystal's symmetry. For 107 bulk crystals with that warning, the HSE06 gaps were within 0.1 eV of VASP's. Its effect on the slabs is untested.", "warnings": ["Nothing tests how far the two crystals would react in time, or whether this interface could be grown. Other faces, endings or oxygen contents can give very different values."], "caution": "Some of these results are doubtful; see the notes after them.", "substrate": {"formula": "SiC", "space_group": "F-43m", "lattice_lengths_A": [4.35, 4.35, 4.35], "face": "(110)", "cells_in_the_ending": 1, "outer_planes_before_relaxing": "SiC, SiC at 1.5 Å", "on_the_relaxed_bare_face": "each element's outermost atom lies at a depth of 0.0 Å for C and 0.2 Å for Si", "hse06_gap_eV": 2.22, "r2scan_rvv10_gap_without_spin_orbit_coupling_eV": 1.68, "spin_orbit_coupling_included": false, "bare_ionisation_energy_eV": 6.72, "bare_electron_affinity_eV": 4.49}, "film": {"formula": "SrPd5", "space_group": "P6/mmm", "lattice_lengths_A": [5.387, 5.387, 4.39], "face": "(10-10)", "cells_in_the_ending": 1, "outer_planes_before_relaxing": "Pd, Pd₂ at 0.8 Å, Pd at 1.6 Å", "on_the_relaxed_bare_face": "each element's outermost atom lies at a depth of 0.0 Å for Pd and 2.9 Å for Sr", "note": "The lattice lengths are the unstrained crystal's, and the bare levels the strained film's.", "bare_work_function_eV": 5.32}, "fit": "4 cells of SrPd₅(10-10) on 7 of SiC(110), with [0001] along [001], in 93.7 Å² and 240 atoms; the film is strained by −0.1% and −0.9% in the plane and +0.7% along its normal", "values": {"electron_barrier_eV": 0.74, "hole_barrier_eV": 1.49, "work_of_separation_J_per_m2": 3.12, "shortest_distance_across_A": 2.13, "interface_dipole_eV": 0.09}, "standard_errors": {}, "definitions": {"electron_barrier_eV": "The substrate's conduction edge less the Fermi level.", "hole_barrier_eV": "The Fermi level less the substrate's valence edge.", "work_of_separation_J_per_m2": "The energy to part the interface into two relaxed slabs, with the film still strained.", "shortest_distance_across_A": "The shortest distance between an atom of the substrate and one of the film.", "interface_dipole_eV": "How far joining raises the film's levels against the substrate's, from where a common vacuum level puts them."}, "search": ["the learned potential PET-MAD, with D3's dispersion, relaxed 32 placings of 2 pairs of endings, and has a work of separation of 3.25 J/m² for this one", "SiC ends, before relaxing and in one cell of its face, in SiC, SiC at 1.5 Å", "SrPd₅ ends, before relaxing and in one cell of its face, in Pd, Pd₂ at 0.8 Å, Pd at 1.6 Å"], "other_endings": ["in the same DFT with SrPd₅ ending in SrPd, Pd at 1.6 Å, Pd₂ at 2.3 Å, which ranks 0.63 J/m² behind: electron barrier 0.47 eV, hole barrier 1.75 eV, dipole −1.90 eV and work of separation 2.51 J/m², with a bare work function of 3.06 eV for SrPd₅ and Pd–C nearest across (its joined cell's furthest atom, of Pd, moved 0.45 Å; less sure, for states deep in a bare slab's gap)"], "bonding": "shortest distance across 2.13 Å (Pd–C, the film's atom first); contacts within 1.17 times their covalent radii and 0.7 Å of both atoms' shortest: Pd–C 9.6 per nm² at 2.13–2.34 Å, Pd–Si 16.0 per nm² at 2.34–2.66 Å", "structure": {"cell_A": [[0.0, 4.35, 0.0], [-21.533, 0.0, 0.0], [0.0, 0.0, 44.8]], "symbols": "Si C Si C Si C Si C Si C Si C Si C Si C Si C Si C Si C Si C Si C Si C Si C Si C Si C Si C Si C Si C Si C Si C Si C Si C Si C Si C Si C Si C Si C Si C Si C Si C Si C Si C Si C Si C Si C Si C Si C Si C Si C Si C Si C Si C Si C Si C Si C Si C Si C Si C Si C Si C Si C Si C Si C Si C Si C Si C Si C Si C Si C Si C Si C Si C Si C Si C Si C Si C Si C Si C Si C Si C Si C Si C Si C Si C Si C Si C Si C Si C Si C Si C Si C Si C Sr Pd Pd Pd Pd Pd Sr Pd Pd Pd Pd Pd Sr Pd Pd Pd Pd Pd Sr Pd Pd Pd Pd Pd Sr Pd Pd Pd Pd Pd Sr Pd Pd Pd Pd Pd Sr Pd Pd Pd Pd Pd Sr Pd Pd Pd Pd Pd Sr Pd Pd Pd Pd Pd Sr Pd Pd Pd Pd Pd Sr Pd Pd Pd Pd Pd Sr Pd Pd Pd Pd Pd", "substrate_atoms": 168, "positions_from_the_learned_potential_A": [[-16.92, 1.95, 7.27], [-18.46, 1.13, 7.03], [-18.46, 0.0, 8.5], [-16.92, 3.29, 8.54], [-16.92, 2.17, 10.11], [-18.46, 1.08, 10.08], [-18.46, 0.0, 11.63], [-16.92, 3.27, 11.63], [-16.92, 2.18, 13.16], [-18.46, 1.09, 13.16], [-18.46, 0.0, 14.7], [-16.92, 3.26, 14.7], [-16.92, 2.18, 16.24], [-18.46, 1.09, 16.24], [-18.46, 0.0, 17.78], [-16.92, 3.26, 17.78], [-16.92, 2.17, 19.31], [-18.46, 1.08, 19.3], [-18.46, 4.32, 20.81], [-16.91, 3.25, 20.85], [-16.93, 2.14, 22.39], [-18.46, 1.09, 22.29], [-18.46, 0.0, 23.79], [-17.0, 3.26, 23.86], [-13.85, 1.95, 7.27], [-15.38, 1.13, 7.03], [-15.38, 0.0, 8.5], [-13.84, 3.29, 8.54], [-13.84, 2.17, 10.11], [-15.38, 1.08, 10.08], [-15.38, 0.0, 11.63], [-13.84, 3.27, 11.63], [-13.84, 2.18, 13.16], [-15.38, 1.09, 13.16], [-15.38, 0.0, 14.7], [-13.84, 3.26, 14.7], [-13.84, 2.18, 16.24], [-15.38, 1.09, 16.24], [-15.38, 0.0, 17.78], [-13.84, 3.26, 17.78], [-13.84, 2.17, 19.31], [-15.38, 1.08, 19.32], [-15.39, 4.34, 20.86], [-13.86, 3.26, 20.85], [-13.87, 2.15, 22.38], [-15.4, 1.06, 22.44], [-15.42, 4.2, 23.9], [-13.83, 3.25, 23.88], [-10.77, 1.95, 7.27], [-12.31, 1.13, 7.03], [-12.31, 0.0, 8.5], [-10.77, 3.29, 8.54], [-10.77, 2.17, 10.11], [-12.31, 1.08, 10.08], [-12.31, 0.0, 11.63], [-10.77, 3.27, 11.63], [-10.77, 2.18, 13.16], [-12.3, 1.09, 13.16], [-12.3, 0.0, 14.7], [-10.77, 3.26, 14.7], [-10.77, 2.18, 16.24], [-12.3, 1.09, 16.24], [-12.3, 0.0, 17.78], [-10.77, 3.26, 17.78], [-10.76, 2.18, 19.32], [-12.31, 1.09, 19.3], [-12.31, 0.0, 20.83], [-10.77, 3.27, 20.86], [-10.78, 2.2, 22.44], [-12.32, 1.14, 22.32], [-12.37, 0.03, 23.79], [-10.81, 3.43, 23.87], [-7.69, 1.95, 7.27], [-9.23, 1.13, 7.03], [-9.23, 0.0, 8.5], [-7.69, 3.29, 8.54], [-7.69, 2.17, 10.11], [-9.23, 1.08, 10.08], [-9.23, 0.0, 11.63], [-7.69, 3.27, 11.63], [-7.69, 2.18, 13.16], [-9.23, 1.09, 13.16], [-9.23, 0.0, 14.7], [-7.69, 3.26, 14.7], [-7.69, 2.18, 16.24], [-9.23, 1.09, 16.24], [-9.23, 0.0, 17.78], [-7.69, 3.26, 17.78], [-7.69, 2.18, 19.31], [-9.23, 1.09, 19.31], [-9.24, 0.01, 20.85], [-7.69, 3.28, 20.84], [-7.69, 2.17, 22.35], [-9.24, 1.12, 22.39], [-9.19, 4.33, 23.9], [-7.69, 3.26, 23.82], [-4.62, 1.95, 7.27], [-6.15, 1.13, 7.03], [-6.15, 0.0, 8.5], [-4.62, 3.29, 8.54], [-4.62, 2.17, 10.11], [-6.15, 1.08, 10.08], [-6.15, 0.0, 11.63], [-4.62, 3.27, 11.63], [-4.61, 2.18, 13.16], [-6.15, 1.09, 13.16], [-6.15, 0.0, 14.7], [-4.61, 3.26, 14.7], [-4.61, 2.18, 16.24], [-6.15, 1.09, 16.24], [-6.15, 0.0, 17.78], [-4.61, 3.26, 17.78], [-4.61, 2.18, 19.32], [-6.15, 1.09, 19.31], [-6.14, 0.01, 20.85], [-4.61, 3.27, 20.86], [-4.6, 2.2, 22.44], [-6.14, 1.12, 22.39], [-6.19, 4.33, 23.9], [-4.57, 3.43, 23.87], [-1.54, 1.95, 7.27], [-3.08, 1.13, 7.03], [-3.08, 0.0, 8.5], [-1.54, 3.29, 8.54], [-1.54, 2.17, 10.11], [-3.08, 1.08, 10.08], [-3.08, 0.0, 11.63], [-1.54, 3.27, 11.63], [-1.54, 2.18, 13.16], [-3.08, 1.09, 13.16], [-3.08, 0.0, 14.7], [-1.54, 3.26, 14.7], [-1.54, 2.18, 16.24], [-3.08, 1.09, 16.24], [-3.08, 0.0, 17.78], [-1.54, 3.26, 17.78], [-1.54, 2.17, 19.31], [-3.07, 1.09, 19.3], [-3.07, 0.0, 20.83], [-1.52, 3.26, 20.85], [-1.51, 2.15, 22.38], [-3.06, 1.14, 22.31], [-3.01, 0.03, 23.79], [-1.55, 3.25, 23.87], [-20.0, 1.95, 7.27], [-0.0, 1.13, 7.03], [-0.0, 0.0, 8.5], [-20.0, 3.29, 8.54], [-20.0, 2.17, 10.11], [-0.0, 1.08, 10.08], [-0.0, 0.0, 11.63], [-20.0, 3.27, 11.63], [-20.0, 2.18, 13.16], [0.0, 1.09, 13.16], [-21.53, 0.0, 14.7], [-20.0, 3.26, 14.7], [-20.0, 2.18, 16.24], [-21.53, 1.09, 16.24], [0.0, 0.0, 17.78], [-20.0, 3.26, 17.78], [-20.0, 2.17, 19.31], [-21.53, 1.08, 19.32], [-21.52, 4.34, 20.86], [-20.0, 3.25, 20.85], [-19.98, 2.14, 22.39], [-21.52, 1.06, 22.44], [-21.5, 4.19, 23.9], [-19.92, 3.26, 23.86], [-13.07, 1.83, 37.62], [-10.38, 4.0, 37.77], [-15.77, 1.83, 36.21], [-14.42, 4.0, 35.43], [-11.73, 4.0, 35.43], [-13.07, 1.83, 34.61], [-10.38, 1.84, 33.07], [-13.07, 4.0, 33.08], [-13.07, 1.83, 31.53], [-11.73, 4.0, 30.75], [-14.42, 4.0, 30.75], [-10.38, 1.81, 29.97], [-13.08, 1.81, 28.43], [-10.47, 3.96, 28.45], [-15.73, 1.88, 26.82], [-14.33, 4.05, 26.04], [-11.52, 3.9, 25.96], [-12.96, 1.8, 25.26], [-7.69, 1.83, 37.62], [-5.0, 4.0, 37.77], [-10.38, 1.83, 36.21], [-9.03, 4.0, 35.43], [-6.34, 4.0, 35.43], [-7.69, 1.83, 34.61], [-5.0, 1.84, 33.07], [-7.69, 4.0, 33.08], [-7.69, 1.83, 31.53], [-6.34, 4.0, 30.75], [-9.04, 4.0, 30.75], [-5.0, 1.81, 29.97], [-7.69, 1.75, 28.48], [-4.91, 3.97, 28.45], [-10.36, 1.75, 26.9], [-8.96, 3.94, 26.26], [-6.41, 3.95, 26.26], [-7.69, 1.74, 25.27], [-2.3, 1.83, 37.62], [-21.15, 4.0, 37.77], [-5.0, 1.83, 36.21], [-3.65, 4.0, 35.43], [-0.96, 4.0, 35.43], [-2.31, 1.83, 34.61], [-21.15, 1.84, 33.07], [-2.31, 4.0, 33.08], [-2.31, 1.83, 31.53], [-0.96, 4.0, 30.75], [-3.65, 4.0, 30.75], [-21.14, 1.84, 29.93], [-2.31, 1.82, 28.43], [-21.15, 4.05, 28.38], [-5.01, 1.76, 26.9], [-3.86, 3.9, 25.96], [-1.04, 4.05, 26.04], [-2.42, 1.8, 25.26], [-18.45, 1.83, 37.62], [-15.76, 4.0, 37.77], [-21.15, 1.83, 36.21], [-19.8, 4.0, 35.43], [-17.11, 4.0, 35.43], [-18.46, 1.83, 34.61], [-15.77, 1.84, 33.07], [-18.46, 4.0, 33.08], [-18.46, 1.83, 31.53], [-17.11, 4.0, 30.75], [-19.8, 4.0, 30.75], [-15.78, 1.84, 29.93], [-18.46, 1.87, 28.36], [-15.76, 4.05, 28.38], [-21.18, 1.88, 26.82], [-19.91, 4.08, 25.93], [-17.0, 4.08, 25.92], [-18.46, 1.89, 25.16]], "relaxed_positions_A": [[-16.92, 1.95, 7.27], [-18.46, 1.13, 7.03], [-18.46, 0.0, 8.5], [-16.92, 3.29, 8.54], [-16.92, 2.17, 10.11], [-18.46, 1.08, 10.08], [-18.46, 0.0, 11.63], [-16.92, 3.27, 11.63], [-16.92, 2.18, 13.16], [-18.46, 1.09, 13.16], [-18.46, 0.0, 14.7], [-16.92, 3.26, 14.7], [-16.92, 2.18, 16.24], [-18.46, 1.09, 16.24], [-18.46, 0.0, 17.78], [-16.92, 3.26, 17.78], [-16.92, 2.17, 19.32], [-18.46, 1.09, 19.31], [-18.46, 4.33, 20.83], [-16.91, 3.25, 20.86], [-16.93, 2.15, 22.4], [-18.46, 1.11, 22.32], [-18.46, 0.01, 23.82], [-16.98, 3.29, 23.86], [-13.85, 1.95, 7.27], [-15.38, 1.13, 7.03], [-15.38, 0.0, 8.5], [-13.84, 3.29, 8.54], [-13.84, 2.17, 10.11], [-15.38, 1.08, 10.08], [-15.38, 0.0, 11.63], [-13.84, 3.27, 11.63], [-13.84, 2.18, 13.16], [-15.38, 1.09, 13.16], [-15.38, 0.0, 14.7], [-13.84, 3.26, 14.7], [-13.84, 2.18, 16.24], [-15.38, 1.09, 16.24], [-15.38, 0.0, 17.78], [-13.84, 3.26, 17.78], [-13.84, 2.18, 19.32], [-15.38, 1.09, 19.33], [-15.39, 4.34, 20.86], [-13.85, 3.27, 20.86], [-13.86, 2.17, 22.39], [-15.39, 1.08, 22.44], [-15.4, 4.23, 23.9], [-13.82, 3.27, 23.88], [-10.77, 1.95, 7.27], [-12.31, 1.13, 7.03], [-12.31, 0.0, 8.5], [-10.77, 3.29, 8.54], [-10.77, 2.17, 10.11], [-12.31, 1.08, 10.08], [-12.31, 0.0, 11.63], [-10.77, 3.27, 11.63], [-10.77, 2.18, 13.16], [-12.3, 1.09, 13.16], [-12.3, 0.0, 14.7], [-10.77, 3.26, 14.7], [-10.77, 2.18, 16.24], [-12.3, 1.09, 16.24], [-12.3, 0.0, 17.78], [-10.77, 3.26, 17.78], [-10.76, 2.18, 19.32], [-12.31, 1.09, 19.31], [-12.3, 0.0, 20.83], [-10.77, 3.27, 20.87], [-10.77, 2.2, 22.44], [-12.31, 1.14, 22.32], [-12.36, 0.04, 23.8], [-10.8, 3.42, 23.88], [-7.69, 1.95, 7.27], [-9.23, 1.13, 7.03], [-9.23, 0.0, 8.5], [-7.69, 3.29, 8.54], [-7.69, 2.17, 10.11], [-9.23, 1.08, 10.08], [-9.23, 0.0, 11.63], [-7.69, 3.27, 11.63], [-7.69, 2.18, 13.16], [-9.23, 1.09, 13.16], [-9.23, 0.0, 14.7], [-7.69, 3.26, 14.7], [-7.69, 2.18, 16.24], [-9.23, 1.09, 16.24], [-9.23, 0.0, 17.78], [-7.69, 3.26, 17.78], [-7.69, 2.18, 19.32], [-9.23, 1.09, 19.32], [-9.24, 0.01, 20.86], [-7.69, 3.28, 20.85], [-7.69, 2.16, 22.38], [-9.24, 1.12, 22.4], [-9.19, 4.33, 23.92], [-7.69, 3.27, 23.84], [-4.62, 1.95, 7.27], [-6.15, 1.13, 7.03], [-6.15, 0.0, 8.5], [-4.62, 3.29, 8.54], [-4.62, 2.17, 10.11], [-6.15, 1.08, 10.08], [-6.15, 0.0, 11.63], [-4.62, 3.27, 11.63], [-4.61, 2.18, 13.16], [-6.15, 1.09, 13.16], [-6.15, 0.0, 14.7], [-4.61, 3.26, 14.7], [-4.61, 2.18, 16.24], [-6.15, 1.09, 16.24], [-6.15, 0.0, 17.78], [-4.61, 3.26, 17.78], [-4.62, 2.18, 19.32], [-6.15, 1.09, 19.32], [-6.15, 0.01, 20.86], [-4.61, 3.27, 20.87], [-4.61, 2.2, 22.44], [-6.14, 1.12, 22.4], [-6.19, 4.33, 23.92], [-4.58, 3.42, 23.88], [-1.54, 1.95, 7.27], [-3.08, 1.13, 7.03], [-3.08, 0.0, 8.5], [-1.54, 3.29, 8.54], [-1.54, 2.17, 10.11], [-3.08, 1.08, 10.08], [-3.08, 0.0, 11.63], [-1.54, 3.27, 11.63], [-1.54, 2.18, 13.16], [-3.08, 1.09, 13.16], [-3.08, 0.0, 14.7], [-1.54, 3.26, 14.7], [-1.54, 2.18, 16.24], [-3.08, 1.09, 16.24], [-3.08, 0.0, 17.78], [-1.54, 3.26, 17.78], [-1.54, 2.18, 19.32], [-3.07, 1.09, 19.31], [-3.08, 0.0, 20.83], [-1.53, 3.27, 20.86], [-1.52, 2.16, 22.39], [-3.07, 1.14, 22.32], [-3.02, 0.04, 23.8], [-1.56, 3.27, 23.88], [-20.0, 1.95, 7.27], [-0.0, 1.13, 7.03], [-0.0, 0.0, 8.5], [-20.0, 3.29, 8.54], [-20.0, 2.17, 10.11], [-0.0, 1.08, 10.08], [-0.0, 0.0, 11.63], [-20.0, 3.27, 11.63], [-20.0, 2.18, 13.16], [0.0, 1.09, 13.16], [-21.53, 0.0, 14.7], [-20.0, 3.26, 14.7], [-20.0, 2.18, 16.24], [-21.53, 1.09, 16.24], [0.0, 0.0, 17.78], [-20.0, 3.26, 17.78], [-20.0, 2.17, 19.32], [-21.53, 1.09, 19.33], [-21.53, 4.34, 20.86], [-20.0, 3.26, 20.86], [-19.98, 2.15, 22.4], [-21.52, 1.08, 22.44], [-21.51, 4.23, 23.9], [-19.94, 3.29, 23.86], [-13.07, 1.79, 37.65], [-10.38, 3.96, 37.8], [-15.76, 1.78, 36.24], [-14.42, 3.96, 35.46], [-11.73, 3.96, 35.46], [-13.07, 1.78, 34.64], [-10.38, 1.79, 33.11], [-13.07, 3.96, 33.12], [-13.07, 1.78, 31.57], [-11.73, 3.96, 30.79], [-14.42, 3.96, 30.78], [-10.39, 1.77, 30.0], [-13.08, 1.79, 28.45], [-10.47, 3.92, 28.46], [-15.74, 1.82, 26.82], [-14.36, 3.99, 26.03], [-11.55, 3.84, 25.96], [-13.0, 1.76, 25.3], [-7.69, 1.79, 37.65], [-5.0, 3.96, 37.8], [-10.38, 1.78, 36.24], [-9.03, 3.96, 35.46], [-6.34, 3.96, 35.46], [-7.69, 1.78, 34.64], [-5.0, 1.79, 33.11], [-7.69, 3.96, 33.12], [-7.69, 1.78, 31.57], [-6.34, 3.96, 30.79], [-9.03, 3.96, 30.78], [-4.99, 1.77, 30.0], [-7.69, 1.72, 28.5], [-4.91, 3.92, 28.46], [-10.35, 1.71, 26.89], [-8.98, 3.9, 26.25], [-6.4, 3.9, 26.25], [-7.69, 1.7, 25.29], [-2.3, 1.79, 37.65], [-21.15, 3.96, 37.8], [-5.0, 1.78, 36.24], [-3.65, 3.96, 35.46], [-0.96, 3.96, 35.46], [-2.31, 1.78, 34.64], [-21.15, 1.79, 33.11], [-2.3, 3.96, 33.12], [-2.31, 1.78, 31.57], [-0.96, 3.96, 30.79], [-3.65, 3.96, 30.78], [-21.14, 1.8, 29.96], [-2.3, 1.79, 28.45], [-21.15, 4.0, 28.4], [-5.03, 1.71, 26.89], [-3.83, 3.84, 25.96], [-1.02, 3.99, 26.03], [-2.38, 1.76, 25.3], [-18.45, 1.79, 37.65], [-15.76, 3.96, 37.8], [-21.15, 1.78, 36.24], [-19.8, 3.96, 35.46], [-17.11, 3.96, 35.46], [-18.46, 1.78, 34.64], [-15.77, 1.79, 33.11], [-18.45, 3.96, 33.12], [-18.46, 1.78, 31.57], [-17.11, 3.96, 30.79], [-19.8, 3.96, 30.78], [-15.78, 1.8, 29.96], [-18.46, 1.84, 28.41], [-15.77, 4.0, 28.4], [-21.17, 1.82, 26.82], [-19.89, 4.0, 25.95], [-17.02, 4.0, 25.95], [-18.46, 1.83, 25.29]], "largest_force_eV_per_A": 0.019}, "notes_on_the_results": {"warnings": ["Alone, the slab of SiC has states deep in its gap, as a face that isn't fully reconstructed does. Its bare levels, the dipole and the work may therefore be far from a real surface's, and so may the line-up where the crystals hardly bond."]}, "run_times": ["structure search with the learned potential PET-MAD and D3 (240 atoms): 652 s on 16 vCPUs (AMD EPYC).", "r²SCAN+rVV10 potentials and edges of a bulk crystal in our DFT code (2 atoms): 6 s on 16 vCPUs (Intel Xeon).", "HSE06 band edges of a bulk crystal in our DFT code (2 atoms): 8 s on 16 vCPUs (Intel Xeon).", "r²SCAN+rVV10 relaxation of a slab in our DFT code, 5 runs (72 to 240 atoms): 123 to 937 s each on 16 vCPUs (AMD EPYC).", "r²SCAN+rVV10 single point of a slab in our DFT code, 2 runs (240 atoms): 253 to 484 s each on 60 vCPUs (AMD EPYC, Intel Xeon).", "r²SCAN+rVV10 single point of a slab in our DFT code, 3 runs (72 to 168 atoms): 109 to 407 s each on 16 vCPUs (AMD EPYC, Intel Xeon)."]}